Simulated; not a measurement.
{"material": "perovskite SrHfO₃ with 4 Sn for Hf in 8 formula units, with its cations in a quasi-random order, stress-free", "wanted": "its energy against competing phases", "series": ["perovskite SrMO₃ with 4 Sn for M in 8 formula units, with its cations in a quasi-random order, stress-free: M changes", "perovskite SrHfO₃ with n times 1 Sn for Hf, with its cations in a quasi-random order, stress-free: the share changes", "perovskite AHfO₃ with 4 Sn for Hf in 8 formula units, with its cations in a quasi-random order, stress-free: A changes"], "method": "Plane-wave PAW DFT in VASP 6.6.1 (a patched build, r10), at 0 K and without spin, in a neutral periodic cell, Sr₈Hf₄Sn₄O₂₄. It has a cutoff of 600 eV, mostly the GW potentials, a correction for Pulay stress, and 8 k-points, moved a quarter of a step off Γ. Its cations' order is the one in that cell whose pair correlations are nearest to a random alloy's. The learned potential PET-MAD searched for distortions from 34 shaken starts, and PBEsol relaxed its lowest minimum. As the cell repeats, its added Sn atoms form an endless network of sites under 4 Å apart. Each functional relaxed the atoms and the lattice itself, and went on downhill wherever a vibration at Γ was unstable, alone or with a strain, whose stiffness was taken from the learned potential. So only distortions with this cell's period were tried. Each other phase has its own search and relaxations, in a cell and on a k-mesh of its own. HSE06's energies are for the r²SCAN+rVV10 structures, as PBEsol's on a fine k-mesh plus the hybrid's change from it on a coarse one.", "definitions": "A formula unit is that of the undoped host, SrHfO₃, with its share of any added or missing atoms. Energies have no zero-point or thermal part, and no surfaces. A cell's framework is the bonds of the cations on Hf's sites, up to 1.3 times each one's mean length. The cell counts as its phase while it keeps most of the ideal framework's bonds, gains few others, and keeps roughly its shape, so it may be tilted, distorted, or rebuilt around a dopant. Coordinations are Hoppe's effective ones. Other compounds of these elements, which weren't tried, may lie lower.", "known_errors": ["These energies have no check against measurements for such oxides.", "In four cases, finer k-meshes moved these energies by up to 1.5 meV per formula unit (6% of that difference), and HSE06's by up to 4 meV (1% of that one).", "A doped cell is one arrangement, and not an average over them. So the arrangement, and the cell's shape, can decide the sign of a change, and of a trend with the share.", "The learned potential slightly favours polar forms. Of the first 135 cells that were searched again from another seed, two ended lower, by 1 and 4 meV per formula unit. "], "a_formula_unit_could_split_into": {"perovskite SrHfO₃": 0.5, "perovskite SrSnO₃": 0.5}, "its energy over the compounds into which it could split, in meV per formula unit": {"r²SCAN+rVV10": -34.5, "PBEsol": -36.1, "LDA": -38.1, "HSE06": -31.1, "methods_agree_on_the_sign": "yes"}, "each_phase_in_r²SCAN+rVV10": {"perovskite": {"space_group": "P-1", "a_b_c_A": [4.059, 4.053, 4.058], "volume_per_formula_unit_A3": 66.76, "mean_bond_A_and_coordination": {"Sr": [2.689, 8.4], "Hf": [2.07, 6.0], "Sn": [2.06, 6.0]}, "framework's_bonds": {"ideal": 48, "lost": 0, "new": 0}, "largest_shift_from_an_ideal_site_A": 0.41, "HSE06_gap_eV": 5.02}, "perovskite SrHfO₃": {"space_group": "Pnma", "a_b_c_A": [4.078, 4.078, 4.071], "volume_per_formula_unit_A3": 67.69, "mean_bond_A_and_coordination": {"Sr": [2.687, 8.2], "Hf": [2.078, 6.0]}, "framework's_bonds": {"ideal": 24, "lost": 0, "new": 0}, "largest_shift_from_an_ideal_site_A": 0.41, "HSE06_gap_eV": 5.86}, "perovskite SrSnO₃": {"space_group": "Pnma", "a_b_c_A": [4.039, 4.039, 4.034], "volume_per_formula_unit_A3": 65.81, "mean_bond_A_and_coordination": {"Sr": [2.672, 8.4], "Sn": [2.057, 6.0]}, "framework's_bonds": {"ideal": 24, "lost": 0, "new": 0}, "largest_shift_from_an_ideal_site_A": 0.4, "HSE06_gap_eV": 3.63}}, "run_times": ["a search with the learned potential PET-MAD, 3 runs (20 to 40 atoms): 61 to 74 s each on 16 vCPUs (AMD EPYC, Intel Xeon).", "PBEsol relaxation in VASP, 2 runs (40 atoms): 344 to 448 s each on 32 vCPUs (AMD EPYC).", "PBEsol forces on displaced atoms in VASP, 8 runs (40 atoms): 1,202 to 3,285 s each on 32 vCPUs (AMD EPYC, Intel Xeon).", "r²SCAN+rVV10 relaxation in VASP (40 atoms): 1,051 s on 32 vCPUs (Intel Xeon).", "PBEsol permittivity and Born charges by perturbation theory in VASP, 2 runs (40 atoms): 4,198 to 5,976 s each on 32 vCPUs (Intel Xeon).", "r²SCAN+rVV10 forces on displaced atoms in VASP, 9 runs (40 atoms): 839 to 1,321 s each on 32 vCPUs (AMD EPYC, Intel Xeon).", "r²SCAN+rVV10 relaxation under constant forces in VASP (40 atoms): 1,106 s on 32 vCPUs (Intel Xeon).", "r²SCAN+rVV10 levels on a fine mesh in VASP (40 atoms): 910 s on 32 vCPUs (AMD EPYC).", "PBEsol relaxation under constant forces in VASP (40 atoms): 239 s on 32 vCPUs (Intel Xeon).", "PBEsol levels on a fine mesh in VASP, 2 runs (40 atoms): 708 to 950 s each on 32 vCPUs (AMD EPYC).", "LDA relaxation in VASP (40 atoms): 497 s on 32 vCPUs (AMD EPYC).", "LDA forces on displaced atoms in VASP, 3 runs (40 atoms): 328 to 1,376 s each on 32 vCPUs (AMD EPYC, Intel Xeon).", "LDA permittivity and Born charges by perturbation theory in VASP (40 atoms): 1,579 s on 32 vCPUs (AMD EPYC).", "LDA relaxation under constant forces in VASP (40 atoms): 387 s on 32 vCPUs (AMD EPYC).", "LDA levels on a fine mesh in VASP (40 atoms): 885 s on 32 vCPUs (AMD EPYC).", "HSE06 single point in VASP, 3 runs (20 to 40 atoms): 683 to 1,710 s each on 32 vCPUs (AMD EPYC, Intel Xeon).", "dielectric-dependent hybrid single point in VASP (40 atoms): 1,516 s on 32 vCPUs (Intel Xeon).", "PBEsol relaxation in VASP, 4 runs (20 atoms): 121 to 254 s each on 16 vCPUs (AMD EPYC, Intel Xeon).", "PBEsol forces on displaced atoms in VASP, 4 runs (20 atoms): 451 to 1,072 s each on 16 vCPUs (AMD EPYC, Intel Xeon).", "r²SCAN+rVV10 relaxation in VASP, 2 runs (20 atoms): 648 to 967 s each on 16 vCPUs (AMD EPYC).", "PBEsol permittivity and Born charges by perturbation theory in VASP, 2 runs (20 atoms): 544 to 2,349 s each on 16 vCPUs (AMD EPYC).", "r²SCAN+rVV10 forces on displaced atoms in VASP, 5 runs (20 atoms): 690 to 982 s each on 16 vCPUs (AMD EPYC).", "LDA relaxation in VASP, 2 runs (20 atoms): 261 to 301 s each on 16 vCPUs (AMD EPYC).", "LDA forces on displaced atoms in VASP, 5 runs (20 atoms): 120 to 669 s each on 16 vCPUs (AMD EPYC).", "PBEsol levels on a fine mesh in VASP, 2 runs (20 atoms): 229 to 277 s each on 16 vCPUs (AMD EPYC)."]}